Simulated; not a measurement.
{"material": "P6₃mc AlN(11-20) on Pna2₁ CdP₂(100)", "family": "junctions of semiconductors and insulators", "design": {"substrate": "CdP2", "film": "AlN", "fit": 1}, "method": "One abrupt interface between two stoichiometric slabs in vacuum, at 0 K, with the film strained to the substrate. Indices are on the axes of each space group's standard setting. Each crystal was relaxed beforehand in r²SCAN+rVV10 in VASP. The learned potential PET-MAD ranked its faces and endings, and with D3 chose the arrangement, and but for magnetic metals and some other magnets set the film's thinning and inner displacements and each slab's far face, which DFT holds as they are. r²SCAN+rVV10 in our DFT code (PAW, 480 eV, dipole correction) relaxed up to 6 Å on each side of the interface, and the same atoms of each slab alone, for up to three pairs of endings. The values are those of the pair with the highest work of separation less the cost of its two cuts, which is the potential's less what the bare slabs gain in DFT. Band edges are those of the unstrained bulk crystals in HSE06, plus any spin–orbit shift from r²SCAN in VASP, lined up by the atoms' potentials in each slab's middle, and followed to the interface along any field there.", "check_against_measurements": {"summary": "The valence offsets were compared with published measurements on 103 pairs, whatever face was measured, and the conduction offsets on 40, many of them derived from measured gaps. They were 0.91 and 0.93 eV off (root mean square). Half of the valence offsets were within 0.38 eV, but 19 missed by over 1 eV, and the worst by 3.9 eV. Sorted afterwards, those with a face that is said to be made neutral by a partly filled plane, or with a warning of a field, did no better than predicting no change, and those with a gap of over 6 eV were about 1.2 eV off. The work and the dipole are unchecked. About a fifth of the library was added after this comparison: most of its magnets, ordered alloys and semimetals, every crystal of over 24 atoms, and those with Pr, Nd or a noble gas.", "properties": {"valence offset": {"bar": "missed, with a mean error in a change of 0.92 eV, against a bar of 0.35 and 1.76 for predicting no change", "least_change_taken_as_resolved": "0.95 eV"}, "conduction offset": {"bar": "missed, with a mean error in a change of 0.70 eV, against a bar of 0.35 and 1.42 for predicting no change", "least_change_taken_as_resolved": "0.95 eV"}}}, "warnings": ["Nothing tests how far the two crystals would react in time, or whether this interface could be grown. Other faces, endings or oxygen contents can give very different values."], "substrate": {"formula": "CdP2", "space_group": "Pna2_1", "lattice_lengths_A": [9.919, 5.402, 5.17], "face": "(100)", "cells_in_the_ending": 1, "outer_planes_before_relaxing": "Cd, P at 0.3 Å, P₂ at 1.5 Å, P at 2.7 Å", "on_the_relaxed_bare_face": "each element's outermost atom lies at a depth of 0.0 Å for P and 0.3 Å for Cd", "hse06_gap_eV": 2.12, "r2scan_rvv10_gap_without_spin_orbit_coupling_eV": 1.6, "spin_orbit_coupling_included": true, "bare_ionisation_energy_eV": 5.06, "bare_electron_affinity_eV": 2.94}, "film": {"formula": "AlN", "space_group": "P6_3mc", "lattice_lengths_A": [3.102, 3.102, 4.972], "face": "(11-20)", "cells_in_the_ending": 1, "outer_planes_before_relaxing": "Al₂N₂, Al₂N₂ at 1.6 Å", "on_the_relaxed_bare_face": "each element's outermost atom lies at a depth of 0.0 Å for N and 0.2 Å for Al", "note": "The lattice lengths are the unstrained crystal's, and the bare levels the strained film's.", "hse06_gap_eV": 5.64, "r2scan_rvv10_gap_without_spin_orbit_coupling_eV": 4.88, "spin_orbit_coupling_included": false, "bare_ionisation_energy_eV": 6.97, "bare_electron_affinity_eV": 1.33}, "fit": "1 cell of AlN(11-20) on 1 of CdP₂(100), with [0001] along [001], in 27.9 Å² and 72 atoms; the film is strained by +4.0% and +0.6% in the plane and −0.9% along its normal", "values": {"valence_offset_eV": -1.69, "conduction_offset_eV": 1.84, "work_of_separation_J_per_m2": 0.96, "shortest_distance_across_A": 2.35, "interface_dipole_eV": 0.22, "alignment": "straddling (type I), with the lower conduction edge in CdP₂ and the higher valence edge in CdP₂"}, "standard_errors": {}, "definitions": {"valence_offset_eV": "The film's valence edge less the substrate's.", "conduction_offset_eV": "The film's conduction edge less the substrate's.", "work_of_separation_J_per_m2": "The energy to part the interface into two relaxed slabs, with the film still strained.", "shortest_distance_across_A": "The shortest distance between an atom of the substrate and one of the film.", "interface_dipole_eV": "How far joining raises the film's levels against the substrate's, from where a common vacuum level puts them."}, "search": ["the learned potential PET-MAD, with D3's dispersion, relaxed 32 placings, and has a work of separation of 1.03 J/m² for this one", "CdP₂ ends, before relaxing and in one cell of its face, in Cd, P at 0.3 Å, P₂ at 1.5 Å, P at 2.7 Å", "AlN ends, before relaxing and in one cell of its face, in Al₂N₂, Al₂N₂ at 1.6 Å"], "other_endings": [], "bonding": "shortest distance across 2.35 Å (N–Cd, the film's atom first); contacts within 1.17 times their covalent radii and 0.7 Å of both atoms' shortest: N–Cd 3.6 per nm² at 2.35 Å, Al–P 3.6 per nm² at 2.49 Å", "structure": {"cell_A": [[5.17, 0.0, 0.0], [0.0, 5.402, 0.0], [0.0, 0.0, 50.4]], "symbols": "Cd P P P P Cd Cd P P P P Cd Cd P P P P Cd Cd P P P P Cd Al Al N N Al Al N N Al Al N N Al Al N N Al Al N N Al Al N N Al Al N N Al Al N N Al Al N N Al Al N N Al Al N N Al Al N N", "substrate_atoms": 24, "positions_from_the_learned_potential_A": [[2.79, 0.64, 7.34], [4.52, 2.5, 7.05], [3.41, 3.84, 8.35], [0.71, 1.5, 8.5], [1.79, 3.02, 9.6], [0.01, 4.85, 9.94], [2.59, 2.16, 11.84], [4.38, 0.32, 12.17], [3.36, 4.18, 13.3], [0.77, 1.23, 13.42], [1.79, 5.08, 14.54], [0.0, 3.24, 14.88], [2.59, 0.54, 16.8], [4.38, 2.38, 17.13], [3.36, 3.93, 18.26], [0.77, 1.48, 18.38], [1.79, 3.02, 19.5], [0.0, 4.86, 19.84], [2.62, 2.21, 21.75], [4.27, 0.24, 22.06], [3.38, 4.15, 23.37], [0.75, 1.19, 23.14], [1.75, 5.23, 24.43], [0.33, 3.18, 24.68], [0.74, 3.52, 43.19], [3.33, 4.96, 43.19], [4.14, 3.37, 43.35], [1.56, 5.11, 43.35], [0.86, 0.66, 41.91], [3.45, 2.43, 41.91], [4.09, 0.65, 41.88], [1.51, 2.43, 41.88], [0.85, 3.35, 40.31], [3.44, 5.14, 40.31], [4.08, 3.34, 40.33], [1.49, 5.14, 40.33], [0.85, 0.64, 38.79], [3.43, 2.44, 38.79], [4.08, 0.65, 38.79], [1.49, 2.43, 38.79], [0.85, 3.34, 37.26], [3.43, 5.14, 37.26], [4.08, 3.35, 37.26], [1.49, 5.14, 37.26], [0.85, 0.64, 35.72], [3.43, 2.44, 35.72], [4.08, 0.65, 35.72], [1.49, 2.43, 35.72], [0.85, 3.34, 34.18], [3.43, 5.14, 34.18], [4.08, 3.35, 34.18], [1.49, 5.14, 34.18], [0.85, 0.64, 32.65], [3.43, 2.44, 32.65], [4.08, 0.65, 32.65], [1.49, 2.43, 32.65], [0.85, 3.35, 31.12], [3.43, 5.14, 31.12], [4.08, 3.35, 31.11], [1.49, 5.13, 31.11], [0.85, 0.64, 29.59], [3.43, 2.43, 29.61], [4.08, 0.64, 29.58], [1.49, 2.44, 29.57], [0.84, 3.36, 28.04], [3.45, 5.14, 28.01], [4.07, 3.36, 28.03], [1.51, 5.13, 28.04], [0.81, 0.7, 26.6], [3.3, 2.25, 26.75], [4.16, 0.69, 26.58], [1.49, 2.43, 26.54]], "relaxed_positions_A": [[2.79, 0.64, 7.34], [4.52, 2.5, 7.05], [3.41, 3.84, 8.35], [0.71, 1.5, 8.5], [1.79, 3.02, 9.6], [0.01, 4.85, 9.94], [2.59, 2.16, 11.84], [4.38, 0.32, 12.17], [3.36, 4.18, 13.3], [0.77, 1.23, 13.42], [1.79, 5.08, 14.54], [0.0, 3.24, 14.88], [2.59, 0.54, 16.8], [4.38, 2.38, 17.13], [3.36, 3.93, 18.26], [0.77, 1.48, 18.38], [1.79, 3.02, 19.5], [0.0, 4.86, 19.84], [2.6, 2.16, 21.75], [4.26, 0.19, 22.08], [3.32, 4.13, 23.4], [0.7, 1.19, 23.16], [1.73, 5.26, 24.46], [0.29, 3.2, 24.69], [0.74, 3.56, 43.23], [3.32, 5.0, 43.23], [4.14, 3.41, 43.39], [1.55, 5.15, 43.39], [0.86, 0.69, 41.95], [3.44, 2.46, 41.95], [4.09, 0.69, 41.92], [1.5, 2.47, 41.92], [0.84, 3.38, 40.35], [3.43, 5.17, 40.35], [4.07, 3.37, 40.37], [1.49, 5.18, 40.37], [0.84, 0.68, 38.83], [3.43, 2.47, 38.83], [4.07, 0.68, 38.83], [1.49, 2.47, 38.83], [0.84, 3.38, 37.3], [3.43, 5.17, 37.3], [4.07, 3.38, 37.3], [1.49, 5.17, 37.3], [0.84, 0.68, 35.76], [3.43, 2.47, 35.76], [4.07, 0.68, 35.76], [1.49, 2.47, 35.76], [0.84, 3.38, 34.22], [3.43, 5.17, 34.22], [4.07, 3.38, 34.22], [1.49, 5.17, 34.22], [0.84, 0.68, 32.69], [3.43, 2.47, 32.69], [4.07, 0.68, 32.69], [1.49, 2.47, 32.69], [0.84, 3.38, 31.15], [3.43, 5.18, 31.15], [4.07, 3.38, 31.15], [1.49, 5.17, 31.15], [0.84, 0.68, 29.61], [3.43, 2.47, 29.63], [4.07, 0.68, 29.62], [1.49, 2.48, 29.61], [0.84, 3.39, 28.06], [3.45, 5.18, 28.04], [4.07, 3.39, 28.06], [1.51, 5.17, 28.07], [0.82, 0.74, 26.61], [3.31, 2.32, 26.74], [4.17, 0.74, 26.62], [1.5, 2.47, 26.58]], "largest_force_eV_per_A": 0.038}, "run_times": ["structure search with the learned potential PET-MAD and D3 (72 atoms): 272 s on 16 vCPUs (AMD EPYC).", "r²SCAN+rVV10 potentials and edges of a bulk crystal in our DFT code, 2 runs (4 to 12 atoms): 4 to 7 s each on 16 vCPUs (AMD EPYC).", "HSE06 band edges of a bulk crystal in our DFT code, 2 runs (4 to 12 atoms): 8 to 13 s each on 16 vCPUs (AMD EPYC, Intel Xeon).", "r²SCAN+rVV10 relaxation of a slab in our DFT code, 3 runs (24 to 72 atoms): 22 to 458 s each on 16 vCPUs (AMD EPYC).", "r²SCAN+rVV10 single point of a slab in our DFT code, 3 runs (24 to 72 atoms): 8 to 42 s each on 16 vCPUs (AMD EPYC)."]}